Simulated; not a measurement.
{"material": "Pbcn W₂C(010) on Pnma SrCaGe(001)", "family": "metals on semiconductors and insulators", "design": {"substrate": "SrCaGe", "film": "W2C", "fit": 1}, "method": "One abrupt interface between two stoichiometric slabs in vacuum, at 0 K, with the film strained to the substrate. Indices are on the axes of each space group's standard setting. Each crystal was relaxed beforehand in r²SCAN+rVV10 in VASP. The learned potential PET-MAD ranked its faces and endings, and with D3 chose the arrangement, and but for magnetic metals and some other magnets set the film's thinning and inner displacements and each slab's far face, which DFT holds as they are. r²SCAN+rVV10 in our DFT code (PAW, 480 eV, dipole correction) relaxed up to 6 Å on each side of the interface, and the same atoms of each slab alone, for up to three pairs of endings. The values are those of the pair with the highest work of separation less the cost of its two cuts, which is the potential's less what the bare slabs gain in DFT. Band edges are those of the unstrained bulk crystals in HSE06, plus any spin–orbit shift from r²SCAN in VASP, lined up by the atoms' potentials in each slab's middle, and followed to the interface along any field there.", "check_against_measurements": {"summary": "The barriers were compared with published measurements on 249 pairs, whatever face was measured and with a pair's two barriers related by its measured gap, and were 0.45 eV off for electrons and 0.53 for holes (root mean square), with the largest misses on wide gaps. Their differences between two substrates under one metal beat predicting none, though for electrons only narrowly without the gaps of over 5 eV, but those between two metals on one substrate didn't: they were 0.44 eV off against 0.38, though 70% of those measured at 0.2 eV or more had the right sign. The works were compared with those of 62 pairs, mostly from liquid drops on ceramics or glass and then raised by 28% (the median by which the solid metals' calculated surface energies exceed their liquids' measured surface tensions), and were 0.76 J/m² too high on average, most of all on nitrides, SiC and diamond, and their differences were worse than predicting none (1.04 against 0.54 J/m²). The dipole is unchecked. Where two metals' barriers were calculated to differ by 0.65 eV or more, the measured difference was typically a third of that, so a ranking of metals is the calculation's, and may not hold in real contacts. The 25 electron barriers that were calculated at 0.6 eV or less, with 1.5 eV or more for holes, were 0.5 eV too low on average. About a fifth of the library was added after this comparison: most of its magnets, ordered alloys and semimetals, every crystal of over 24 atoms, and those with Pr, Nd or a noble gas. Eleven electron barriers with those metals, seven of them Cr's, were then 0.77 eV off, or 0.43 without Cr on BN, which was 2.2 eV too low. Three more were stopped unfinished.", "properties": {"electron barrier": {"bar": "missed, with an error in a change of substrate of 0.63 eV, against a bar of 0.40 and 1.31 for predicting no change", "least_change_taken_as_resolved": "0.65 eV"}, "hole barrier": {"bar": "missed, with an error in a change of substrate of 0.80 eV, against a bar of 0.40 and 1.71 for predicting no change", "least_change_taken_as_resolved": "0.8 eV"}}, "failed": {"a barrier's change between two metals on one substrate": "an error of 0.44 eV, against a bar of 0.40 and 0.38 for predicting no change", "work of separation": "an error in a change of 1.04 J/m², against a bar of 0.45 and 0.54 for predicting no change"}}, "known_limit": "Against measurements of liquid metals on crystals with a gap, this method's works of separation did worse than predicting no change. They are those of ideal, clean faces, and can be many times the measured ones, above all on diamond, SiC and nitrides.", "warnings": ["Nothing tests how far the two crystals would react in time, or whether this interface could be grown. Other faces, endings or oxygen contents can give very different values."], "caution": "Some of these results are doubtful; see the notes after them.", "substrate": {"formula": "SrCaGe", "space_group": "Pnma", "lattice_lengths_A": [8.089, 4.923, 9.116], "face": "(001)", "cells_in_the_ending": 1, "outer_planes_before_relaxing": "Sr, CaGe at 0.8 Å, CaGe at 2.5 Å", "on_the_relaxed_bare_face": "each element's outermost atom lies at a depth of 0.0 Å for Sr, 0.8 Å for Ca and 0.8 Å for Ge", "hse06_gap_eV": 0.86, "r2scan_rvv10_gap_without_spin_orbit_coupling_eV": 0.73, "spin_orbit_coupling_included": true, "bare_ionisation_energy_eV": 2.68, "bare_electron_affinity_eV": 1.82}, "film": {"formula": "W2C", "space_group": "Pbcn", "lattice_lengths_A": [4.705, 6.063, 5.194], "face": "(010)", "cells_in_the_ending": 1, "outer_planes_before_relaxing": "W₂C, W₂C at 1.5 Å", "on_the_relaxed_bare_face": "each element's outermost atom lies at a depth of 0.0 Å for C and 0.3 Å for W", "note": "The lattice lengths are the unstrained crystal's, and the bare levels the strained film's.", "bare_work_function_eV": 4.31}, "fit": "3 cells of W₂C(010) on 2 of SrCaGe(001), with [100] along [010], in 79.6 Å² and 132 atoms; the film is strained by +4.6% and +3.8% in the plane and −4.1% along its normal", "values": {"electron_barrier_eV": 0.22, "hole_barrier_eV": 0.64, "work_of_separation_J_per_m2": 2.15, "shortest_distance_across_A": 2.55, "interface_dipole_eV": 2.27}, "standard_errors": {"work_of_separation_J_per_m2": 0.03, "electron_barrier_eV": 0.1, "hole_barrier_eV": 0.1, "interface_dipole_eV": 0.04, "shortest_distance_across_A": 0.02}, "definitions": {"electron_barrier_eV": "The substrate's conduction edge less the Fermi level.", "hole_barrier_eV": "The Fermi level less the substrate's valence edge.", "work_of_separation_J_per_m2": "The energy to part the interface into two relaxed slabs, with the film still strained.", "shortest_distance_across_A": "The shortest distance between an atom of the substrate and one of the film.", "interface_dipole_eV": "How far joining raises the film's levels against the substrate's, from where a common vacuum level puts them.", "standard_errors": "Rough allowances for tied endings, a field in a slab, charge in r²SCAN's bands or a semimetal's gap on the k-mesh. They aren't statistical, and leave out the method's own error."}, "search": ["the learned potential PET-MAD, with D3's dispersion, relaxed 32 placings of 2 pairs of endings, and has a work of separation of 2.24 J/m² for this one", "SrCaGe ends, before relaxing and in one cell of its face, in Sr, CaGe at 0.8 Å, CaGe at 2.5 Å", "W₂C ends, before relaxing and in one cell of its face, in W₂C, W₂C at 1.5 Å"], "other_endings": ["in the same DFT with W₂C ending in W₂C, W₂C at 1.6 Å, which ranks 0.01 J/m² behind: electron barrier 0.41 eV, hole barrier 0.45 eV, dipole +2.35 eV and work of separation 2.20 J/m², with a bare work function of 4.58 eV for W₂C and C–Ca nearest across (its joined cell's furthest atom, of Ca, moved 1.24 Å; less sure, for a rearranged joined cell)", "another pair of endings ties with the first, in this ranking or in the potential's alone, so its values could have come first"], "bonding": "shortest distance across 2.55 Å (C–Ca, the film's atom first); contacts within 1.17 times their covalent radii and 0.7 Å of both atoms' shortest: C–Ca 2.5 per nm² at 2.55–2.58 Å, C–Sr 2.5 per nm² at 2.56–2.60 Å, W–Ge 7.5 per nm² at 2.60–3.25 Å, W–Ca 2.5 per nm² at 3.18–3.21 Å, W–Sr 1.3 per nm² at 3.20 Å", "structure": {"cell_A": [[4.923, 0.0, 0.0], [0.0, 16.178, 0.0], [0.0, 0.0, 48.0]], "symbols": "Sr Ge Ca Ca Ge Sr Sr Ge Ca Ca Ge Sr Sr Ge Ca Ca Ge Sr Sr Ge Ca Ca Ge Sr Sr Ge Ca Ca Ge Sr Sr Ge Ca Ca Ge Sr Sr Ge Ca Ca Ge Sr Sr Ge Ca Ca Ge Sr Sr Ge Ca Ca Ge Sr Sr Ge Ca Ca Ge Sr W W C C W W W W C C W W W W C C W W W W C C W W W W C C W W W W C C W W W W C C W W W W C C W W W W C C W W W W C C W W W W C C W W W W C C W W", "substrate_atoms": 60, "positions_from_the_learned_potential_A": [[3.69, 3.72, 7.25], [1.23, 1.97, 8.08], [1.23, 7.1, 8.06], [3.69, 1.13, 9.55], [3.69, 6.14, 9.68], [1.23, 3.94, 10.48], [1.23, 7.97, 11.75], [3.69, 2.16, 12.44], [3.69, 5.24, 12.73], [1.23, 2.85, 14.08], [1.23, 5.93, 14.37], [3.69, 0.17, 15.04], [3.69, 4.22, 16.33], [1.23, 1.89, 16.99], [1.23, 6.89, 17.29], [3.69, 1.19, 18.64], [3.69, 6.2, 18.93], [1.23, 3.87, 19.59], [1.23, 7.91, 20.89], [3.69, 2.16, 21.55], [3.69, 5.24, 21.84], [1.23, 2.85, 23.2], [1.23, 5.93, 23.49], [3.78, 0.2, 24.2], [3.82, 3.94, 25.31], [1.29, 1.8, 26.03], [0.99, 6.96, 26.41], [4.63, 0.82, 28.58], [4.59, 6.73, 29.12], [2.19, 3.87, 28.46], [3.69, 11.81, 7.25], [1.23, 10.06, 8.08], [1.23, 15.19, 8.06], [3.69, 9.22, 9.55], [3.69, 14.23, 9.68], [1.23, 12.03, 10.48], [1.23, 16.06, 11.75], [3.69, 10.25, 12.44], [3.69, 13.33, 12.73], [1.23, 10.94, 14.08], [1.23, 14.02, 14.37], [3.69, 8.26, 15.04], [3.69, 12.31, 16.33], [1.23, 9.98, 16.99], [1.23, 14.98, 17.29], [3.69, 9.28, 18.64], [3.69, 14.29, 18.93], [1.23, 11.96, 19.59], [1.23, 16.0, 20.89], [3.69, 10.25, 21.55], [3.69, 13.33, 21.84], [1.23, 10.94, 23.2], [1.23, 14.02, 23.49], [3.6, 8.31, 24.19], [3.56, 12.1, 25.32], [1.16, 9.9, 25.95], [1.46, 14.98, 26.45], [2.58, 9.15, 28.55], [3.0, 13.88, 28.86], [0.37, 11.77, 28.39], [0.03, 6.2, 40.46], [2.41, 3.97, 40.46], [3.69, 7.78, 40.75], [3.68, 5.09, 39.3], [2.31, 6.84, 39.35], [0.13, 8.73, 39.35], [2.52, 4.19, 37.75], [4.85, 5.98, 37.75], [1.22, 7.78, 37.79], [1.22, 5.09, 36.36], [4.87, 8.69, 36.38], [2.5, 6.87, 36.38], [0.05, 6.0, 34.86], [2.39, 4.17, 34.86], [3.68, 7.79, 34.89], [3.67, 5.1, 33.46], [2.38, 6.88, 33.5], [0.08, 8.68, 33.51], [2.49, 4.16, 31.95], [4.76, 6.03, 31.91], [1.25, 7.77, 31.97], [1.11, 5.04, 30.48], [0.03, 8.83, 30.72], [2.41, 6.64, 30.68], [0.03, 0.8, 40.46], [2.41, 14.76, 40.46], [3.69, 2.39, 40.75], [3.68, 15.87, 39.3], [2.31, 1.44, 39.35], [0.13, 3.33, 39.35], [2.52, 14.97, 37.75], [4.85, 0.59, 37.75], [1.22, 2.39, 37.79], [1.22, 15.87, 36.36], [4.87, 3.3, 36.38], [2.5, 1.48, 36.38], [0.03, 0.58, 34.85], [2.39, 14.96, 34.82], [3.68, 2.38, 34.89], [3.67, 15.84, 33.42], [2.35, 1.46, 33.53], [0.04, 3.33, 33.55], [2.62, 14.93, 31.81], [4.79, 0.63, 31.91], [1.15, 2.41, 32.02], [1.23, 15.96, 30.45], [4.76, 3.41, 30.8], [2.48, 1.41, 30.82], [0.03, 11.59, 40.46], [2.41, 9.36, 40.46], [3.69, 13.18, 40.75], [3.68, 10.48, 39.3], [2.31, 12.23, 39.35], [0.13, 14.12, 39.35], [2.52, 9.58, 37.75], [4.85, 11.38, 37.75], [1.22, 13.17, 37.79], [1.22, 10.48, 36.36], [4.87, 14.09, 36.38], [2.5, 12.26, 36.38], [0.06, 11.39, 34.84], [2.41, 9.58, 34.84], [3.7, 13.18, 34.88], [3.71, 10.47, 33.42], [2.41, 12.27, 33.5], [0.08, 14.06, 33.47], [2.63, 9.52, 31.89], [4.87, 11.39, 31.89], [1.26, 13.18, 31.91], [1.31, 10.45, 30.42], [0.04, 14.29, 30.66], [2.58, 12.08, 30.73]], "relaxed_positions_A": [[3.69, 3.72, 7.25], [1.23, 1.97, 8.08], [1.23, 7.1, 8.06], [3.69, 1.13, 9.55], [3.69, 6.14, 9.68], [1.23, 3.94, 10.48], [1.23, 7.97, 11.75], [3.69, 2.16, 12.44], [3.69, 5.24, 12.73], [1.23, 2.85, 14.08], [1.23, 5.93, 14.37], [3.69, 0.17, 15.04], [3.69, 4.22, 16.33], [1.23, 1.89, 16.99], [1.23, 6.89, 17.29], [3.69, 1.19, 18.64], [3.69, 6.2, 18.93], [1.23, 3.87, 19.59], [1.23, 7.91, 20.89], [3.69, 2.16, 21.55], [3.69, 5.24, 21.84], [1.23, 2.85, 23.2], [1.23, 5.93, 23.49], [3.76, 0.22, 24.19], [3.86, 4.01, 25.34], [1.29, 1.78, 26.01], [1.11, 7.02, 26.52], [4.7, 0.85, 28.6], [4.3, 6.77, 28.94], [2.19, 3.86, 28.46], [3.69, 11.81, 7.25], [1.23, 10.06, 8.08], [1.23, 15.19, 8.06], [3.69, 9.22, 9.55], [3.69, 14.23, 9.68], [1.23, 12.03, 10.48], [1.23, 16.06, 11.75], [3.69, 10.25, 12.44], [3.69, 13.33, 12.73], [1.23, 10.94, 14.08], [1.23, 14.02, 14.37], [3.69, 8.26, 15.04], [3.69, 12.31, 16.33], [1.23, 9.98, 16.99], [1.23, 14.98, 17.29], [3.69, 9.28, 18.64], [3.69, 14.29, 18.93], [1.23, 11.96, 19.59], [1.23, 16.0, 20.89], [3.69, 10.25, 21.55], [3.69, 13.33, 21.84], [1.23, 10.94, 23.2], [1.23, 14.02, 23.49], [3.64, 8.3, 24.19], [3.53, 12.1, 25.33], [1.16, 9.9, 25.91], [1.41, 14.98, 26.47], [2.62, 9.3, 28.53], [3.04, 13.86, 28.8], [0.42, 11.78, 28.35], [0.02, 6.17, 40.5], [2.4, 3.95, 40.5], [3.68, 7.76, 40.79], [3.67, 5.06, 39.34], [2.3, 6.81, 39.39], [0.12, 8.7, 39.39], [2.51, 4.16, 37.8], [4.84, 5.96, 37.79], [1.21, 7.76, 37.83], [1.21, 5.06, 36.4], [4.86, 8.67, 36.42], [2.49, 6.85, 36.42], [0.03, 5.97, 34.88], [2.4, 4.18, 34.89], [3.66, 7.77, 34.89], [3.66, 5.09, 33.45], [2.34, 6.88, 33.5], [0.06, 8.66, 33.52], [2.47, 4.17, 31.97], [4.73, 5.98, 31.87], [1.18, 7.75, 31.94], [1.1, 4.99, 30.49], [0.01, 8.8, 30.66], [2.38, 6.61, 30.68], [0.02, 0.78, 40.5], [2.4, 14.73, 40.5], [3.68, 2.37, 40.79], [3.67, 15.85, 39.34], [2.3, 1.42, 39.39], [0.12, 3.31, 39.39], [2.51, 14.95, 37.8], [4.84, 0.57, 37.79], [1.21, 2.36, 37.83], [1.21, 15.85, 36.4], [4.86, 3.28, 36.42], [2.49, 1.45, 36.42], [0.02, 0.54, 34.87], [2.4, 14.93, 34.86], [3.67, 2.36, 34.9], [3.67, 15.81, 33.43], [2.32, 1.42, 33.58], [0.07, 3.31, 33.59], [2.61, 14.95, 31.83], [4.83, 0.57, 31.94], [1.17, 2.37, 32.07], [1.26, 15.95, 30.42], [4.8, 3.34, 30.84], [2.46, 1.41, 30.83], [0.02, 11.56, 40.5], [2.4, 9.34, 40.5], [3.68, 13.15, 40.79], [3.67, 10.45, 39.34], [2.3, 12.2, 39.39], [0.12, 14.09, 39.39], [2.51, 9.55, 37.8], [4.84, 11.35, 37.79], [1.21, 13.15, 37.83], [1.21, 10.45, 36.4], [4.86, 14.06, 36.42], [2.49, 12.24, 36.42], [0.04, 11.34, 34.86], [2.4, 9.58, 34.87], [3.7, 13.14, 34.89], [3.7, 10.46, 33.42], [2.39, 12.25, 33.51], [0.09, 14.02, 33.47], [2.61, 9.51, 31.89], [4.85, 11.35, 31.88], [1.29, 13.16, 31.89], [1.3, 10.43, 30.39], [0.04, 14.3, 30.66], [2.57, 12.07, 30.7]], "largest_force_eV_per_A": 0.068}, "notes_on_the_results": {"warnings": ["The joined cell has rearranged, moving an atom of Ca in SrCaGe by 1.4 Å, and another search could end elsewhere.", "The crystals have begun to react or mix, and the values include that. These atoms have lost at least half of their shortest bonds to their own crystal, and are bonded to the other: 1 Ge of SrCaGe (from Sr to W)."]}, "run_times": ["structure search with the learned potential PET-MAD and D3 (132 atoms): 218 s on 16 vCPUs (Intel Xeon).", "r²SCAN+rVV10 potentials and edges of a bulk crystal in our DFT code (12 atoms): 16 s on 16 vCPUs (AMD EPYC).", "HSE06 band edges of a bulk crystal in our DFT code (12 atoms): 9 s on 16 vCPUs (AMD EPYC).", "r²SCAN+rVV10 relaxation of a slab in our DFT code, 5 runs (60 to 132 atoms): 66 to 960 s each on 16 vCPUs (Intel Xeon).", "r²SCAN+rVV10 single point of a slab in our DFT code, 2 runs (132 atoms): 160 to 322 s each on 60 vCPUs (Intel Xeon).", "r²SCAN+rVV10 single point of a slab in our DFT code, 3 runs (60 to 72 atoms): 63 to 145 s each on 16 vCPUs (Intel Xeon)."]}